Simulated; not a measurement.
{"series": "A film of Hf₀.₅Zr₀.₅O₂, 8 cation planes thick, at the polar bulk's lattice, between Ni(001) electrodes", "what_changes": "the film's phase, on a face of the fluorite's cube", "about": "These values are gathered from the members' own records, and the series may have further members that aren't given here. A pair of members is compared in the methods that have both. The methods disagree on it if two put it in opposite orders, each by more than any stated margin, and it's otherwise too close to tell if one is within that margin. Signs are counted likewise. A percentage is null where the mean size is within the margin. Agreement between methods doesn't show that they're right.", "quantities": [{"quantity": "the mean of the two faces' electron barriers, with HSE06's band edges, in eV", "methods_and_checks": ["Each is a shorted, periodic stack at 0 K, relaxed in r²SCAN+rVV10 in VASP from one domain, with interfaces that the learned potential PET-MAD proposed. The other methods are single points on that structure. The electrodes are strained onto the film, by amounts and in cells that can differ between members. An alloy is one ordered arrangement. A stack with an electrode of pure Fe, Co or Ni has collinear spin, and any other has no spin, even if it's magnetic. A barrier is the distance from the Fermi level to the film's band edge, extrapolated to its outermost cations along the straight line of the electrostatic potential at its middle's atoms, whose slope is the field. In a polar (001) fluorite that line is fitted with a tail from each face, which falls to 31% a plane, so its field is the one that the middle would have without the faces' distortions. The values with HSE06's edges are r²SCAN+rVV10's, moved by HSE06's shift of the edge in the film's bulk, so for one bulk their changes are r²SCAN+rVV10's own. These ideal interfaces miss our marks against measured ones, which are rough, oxidised and full of defects. Our 52 barriers with HSE06's edges are a mean of 0.6 eV (28%) off, counting three that we couldn't calculate as wholly wrong, and their changes between electrodes 0.47 eV (94%), with 71% of signs right. In GaN the Fermi level always came out too near the valence band, by up to 1.2 eV. In our own tests, HSE06 in the whole stack differed from its edges alone by a mean of 0.15 eV, and by up to 0.7 (25%). An electrode twice as thick moved two stacks' barriers by up to 0.07 eV (3%), and Quantum ESPRESSO matched VASP's PBEsol barriers to a mean of 0.01 eV (under 1%). Faces of nearly the same energy can have very different barriers, and the search can miss a lower one. Between HfO₂, Hf₀.₅Zr₀.₅O₂ and ZrO₂ on one electrode, beyond the usual shift between those films, 30% of the barriers differed by over 0.25 eV (14% of their mean), and the worst by 2.5 eV, which can reverse the change on switching. So such a difference may come from the face that was found, and not from the film or electrode."], "members": [{"member": "monoclinic (P2₁/c)", "HSE06's edges on r²SCAN+rVV10's line-up": 1.61}, {"member": "polar (Pca2₁)", "HSE06's edges on r²SCAN+rVV10's line-up": 2.59}, {"member": "tetragonal (P4₂/nmc)", "HSE06's edges on r²SCAN+rVV10's line-up": 1.65}]}, {"quantity": "the mean of the two faces' electron barriers, in eV", "methods_and_checks": ["Each is a shorted, periodic stack at 0 K, relaxed in r²SCAN+rVV10 in VASP from one domain, with interfaces that the learned potential PET-MAD proposed. The other methods are single points on that structure. The electrodes are strained onto the film, by amounts and in cells that can differ between members. An alloy is one ordered arrangement. A stack with an electrode of pure Fe, Co or Ni has collinear spin, and any other has no spin, even if it's magnetic. A barrier is the distance from the Fermi level to the film's band edge, extrapolated to its outermost cations along the straight line of the electrostatic potential at its middle's atoms, whose slope is the field. In a polar (001) fluorite that line is fitted with a tail from each face, which falls to 31% a plane, so its field is the one that the middle would have without the faces' distortions. These ideal interfaces miss our marks against measured ones, which are rough, oxidised and full of defects. Our 52 barriers with HSE06's edges are a mean of 0.6 eV (28%) off, counting three that we couldn't calculate as wholly wrong, and their changes between electrodes 0.47 eV (94%), with 71% of signs right. In GaN the Fermi level always came out too near the valence band, by up to 1.2 eV. In our own tests, HSE06 in the whole stack differed from its edges alone by a mean of 0.15 eV, and by up to 0.7 (25%). An electrode twice as thick moved two stacks' barriers by up to 0.07 eV (3%), and Quantum ESPRESSO matched VASP's PBEsol barriers to a mean of 0.01 eV (under 1%). Faces of nearly the same energy can have very different barriers, and the search can miss a lower one. Between HfO₂, Hf₀.₅Zr₀.₅O₂ and ZrO₂ on one electrode, beyond the usual shift between those films, 30% of the barriers differed by over 0.25 eV (14% of their mean), and the worst by 2.5 eV, which can reverse the change on switching. So such a difference may come from the face that was found, and not from the film or electrode."], "members": [{"member": "monoclinic (P2₁/c)", "r²SCAN+rVV10": 1.22, "PBEsol": 1.06, "LDA": 1.02, "RPBE": 1.13}, {"member": "polar (Pca2₁)", "r²SCAN+rVV10": 2.17, "PBEsol": 1.94, "LDA": 1.9, "RPBE": 1.99}, {"member": "tetragonal (P4₂/nmc)", "r²SCAN+rVV10": 1.21, "PBEsol": 1.05, "LDA": 1.02, "RPBE": 1.07}], "agreement": {"margin": 0.05, "all methods": {"on_each_member's_sign": {"agree": 3, "disagree": 0}, "on_each_pair's_order": {"agree": 2, "disagree": 0, "too_close_to_tell": 1}}, "PBEsol against r²SCAN+rVV10": {"on_each_member's_sign": {"agree": 3, "disagree": 0}, "on_each_pair's_order": {"agree": 2, "disagree": 0, "too_close_to_tell": 1}, "mean_difference": -0.183, "mean_absolute_difference_as_percent_of_the_mean_size": 12.0, "mean_absolute_difference_in_changes_between_members_as_percent_of_their_mean_size": 7.3}, "LDA against r²SCAN+rVV10": {"on_each_member's_sign": {"agree": 3, "disagree": 0}, "on_each_pair's_order": {"agree": 2, "disagree": 0, "too_close_to_tell": 1}, "mean_difference": -0.22, "mean_absolute_difference_as_percent_of_the_mean_size": 14.3, "mean_absolute_difference_in_changes_between_members_as_percent_of_their_mean_size": 8.3}, "RPBE against r²SCAN+rVV10": {"on_each_member's_sign": {"agree": 3, "disagree": 0}, "on_each_pair's_order": {"agree": 2, "disagree": 0, "too_close_to_tell": 1}, "mean_difference": -0.137, "mean_absolute_difference_as_percent_of_the_mean_size": 8.9, "mean_absolute_difference_in_changes_between_members_as_percent_of_their_mean_size": 9.4}}}, {"quantity": "the energy over the polar capacitor's, in meV per formula unit", "methods_and_checks": ["Each is a shorted, periodic stack at 0 K, relaxed in r²SCAN+rVV10 in VASP from one domain, with interfaces that the learned potential PET-MAD proposed. The other methods are single points on that structure. The electrodes are strained onto the film, by amounts and in cells that can differ between members. An alloy is one ordered arrangement. A stack with an electrode of pure Fe, Co or Ni has collinear spin, and any other has no spin, even if it's magnetic. These energies have no measured values to be checked against. Faces of nearly the same energy can have very different barriers, and the search can miss a lower one. Between HfO₂, Hf₀.₅Zr₀.₅O₂ and ZrO₂ on one electrode, beyond the usual shift between those films, 30% of the barriers differed by over 0.25 eV (14% of their mean), and the worst by 2.5 eV, which can reverse the change on switching. So such a difference may come from the face that was found, and not from the film or electrode."], "members": [{"member": "monoclinic (P2₁/c)", "r²SCAN+rVV10": -42.65, "PBEsol": -65.19, "LDA": -52.0, "RPBE": -113.74}, {"member": "tetragonal (P4₂/nmc)", "r²SCAN+rVV10": 79.64, "PBEsol": 79.64, "LDA": 76.67, "RPBE": 77.07}], "agreement": {"margin": 3.0, "all methods": {"on_each_member's_sign": {"agree": 2, "disagree": 0}, "on_each_pair's_order": {"agree": 1, "disagree": 0}}, "PBEsol against r²SCAN+rVV10": {"on_each_member's_sign": {"agree": 2, "disagree": 0}, "on_each_pair's_order": {"agree": 1, "disagree": 0}, "mean_difference": -11.3, "mean_absolute_difference_as_percent_of_the_mean_size": 18.4, "mean_absolute_difference_in_changes_between_members_as_percent_of_their_mean_size": 18.4}, "LDA against r²SCAN+rVV10": {"on_each_member's_sign": {"agree": 2, "disagree": 0}, "on_each_pair's_order": {"agree": 1, "disagree": 0}, "mean_difference": -6.16, "mean_absolute_difference_as_percent_of_the_mean_size": 10.1, "mean_absolute_difference_in_changes_between_members_as_percent_of_their_mean_size": 5.2}, "RPBE against r²SCAN+rVV10": {"on_each_member's_sign": {"agree": 2, "disagree": 0}, "on_each_pair's_order": {"agree": 1, "disagree": 0}, "mean_difference": -36.8, "mean_absolute_difference_as_percent_of_the_mean_size": 60.2, "mean_absolute_difference_in_changes_between_members_as_percent_of_their_mean_size": 56.0}}}]}